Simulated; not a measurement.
{"series": "OH replaced by X (0.9 per nm², or 1/4 for each (1×1) cell of the unreconstructed face), on hydroxylated monoclinic ZrO₂(001), with 7.5 bridging OH per nm²", "what_changes": "the halogen X", "about": "These values are gathered from the members' own records, and the series may have further members that aren't given here. A pair of members is compared in the methods that have both. The methods disagree on it if two put it in opposite orders, each by more than any stated margin, and it's otherwise too close to tell if one is within that margin. Signs are counted likewise. A percentage is null where the mean size is within the margin. Agreement between methods doesn't show that they're right.", "quantities": [{"quantity": "the mean energy of OH(surface) + HX(g) → X(surface) + H₂O(g), in eV", "methods_and_checks": ["r²SCAN+rVV10, on the lowest structures that a search on learned potentials and DFT's relaxations found. A mean or a change counts from the starting surface. RPBE, rev-vdW-DF2 and HSE06 are single points on the r²SCAN+rVV10 structures and lattice, and of those only rev-vdW-DF2 has dispersion. The cell keeps the untreated lattice, so a modified layer can be strained. Energies have no zero-point, thermal or spin–orbit terms, and none is a barrier. These values haven't been checked against measurements."], "members": [{"member": "F", "note": "The added atoms lie on the surface, and break none of its back bonds.", "r²SCAN+rVV10": -0.49, "RPBE": -0.59, "rev-vdW-DF2": -0.46, "HSE06": -0.51}, {"member": "Cl", "note": "The added atoms lie on the surface, and break none of its back bonds.", "r²SCAN+rVV10": -0.01, "RPBE": 0.04, "rev-vdW-DF2": 0.0, "HSE06": 0.0}, {"member": "Br", "note": "The added atoms lie on the surface, and break none of its back bonds.", "r²SCAN+rVV10": 0.02, "RPBE": 0.09, "rev-vdW-DF2": 0.05, "HSE06": 0.04}], "agreement": {"margin": 0.03, "all methods": {"on_each_member's_sign": {"agree": 1, "disagree": 0, "too_close_to_tell": 2}, "on_each_pair's_order": {"agree": 2, "disagree": 0, "too_close_to_tell": 1}}, "RPBE against r²SCAN+rVV10": {"on_each_member's_sign": {"agree": 1, "disagree": 0, "too_close_to_tell": 2}, "on_each_pair's_order": {"agree": 2, "disagree": 0, "too_close_to_tell": 1}, "mean_difference": 0.00667, "mean_absolute_difference_as_percent_of_the_mean_size": 42.3, "mean_absolute_difference_in_changes_between_members_as_percent_of_their_mean_size": 33.3}, "rev-vdW-DF2 against r²SCAN+rVV10": {"on_each_member's_sign": {"agree": 1, "disagree": 0, "too_close_to_tell": 2}, "on_each_pair's_order": {"agree": 2, "disagree": 0, "too_close_to_tell": 1}, "mean_difference": 0.0233, "mean_absolute_difference_as_percent_of_the_mean_size": 13.5, "mean_absolute_difference_in_changes_between_members_as_percent_of_their_mean_size": 3.9}, "HSE06 against r²SCAN+rVV10": {"on_each_member's_sign": {"agree": 1, "disagree": 0, "too_close_to_tell": 2}, "on_each_pair's_order": {"agree": 2, "disagree": 0, "too_close_to_tell": 1}, "mean_difference": 0.00333, "mean_absolute_difference_as_percent_of_the_mean_size": 9.6, "mean_absolute_difference_in_changes_between_members_as_percent_of_their_mean_size": 7.8}}}, {"quantity": "the rise of the vacuum level over the slab's inside, in eV", "methods_and_checks": ["r²SCAN+rVV10, on the lowest structures that a search on learned potentials and DFT's relaxations found. A mean or a change counts from the starting surface. RPBE, rev-vdW-DF2 and HSE06 are single points on the r²SCAN+rVV10 structures and lattice, and of those only rev-vdW-DF2 has dispersion. The cell keeps the untreated lattice, so a modified layer can be strained. Energies have no zero-point, thermal or spin–orbit terms, and none is a barrier. These values haven't been checked against measurements."], "members": [{"member": "F", "r²SCAN+rVV10": 0.13, "RPBE": 0.13, "rev-vdW-DF2": 0.13, "HSE06": 0.14}, {"member": "Cl", "r²SCAN+rVV10": 0.33, "RPBE": 0.33, "rev-vdW-DF2": 0.32, "HSE06": 0.33}, {"member": "Br", "r²SCAN+rVV10": 0.4, "RPBE": 0.39, "rev-vdW-DF2": 0.37, "HSE06": 0.4}], "agreement": {"margin": 0.03, "all methods": {"on_each_member's_sign": {"agree": 3, "disagree": 0}, "on_each_pair's_order": {"agree": 3, "disagree": 0}}, "RPBE against r²SCAN+rVV10": {"on_each_member's_sign": {"agree": 3, "disagree": 0}, "on_each_pair's_order": {"agree": 3, "disagree": 0}, "mean_difference": -0.00333, "mean_absolute_difference_as_percent_of_the_mean_size": 1.2, "mean_absolute_difference_in_changes_between_members_as_percent_of_their_mean_size": 3.7}, "rev-vdW-DF2 against r²SCAN+rVV10": {"on_each_member's_sign": {"agree": 3, "disagree": 0}, "on_each_pair's_order": {"agree": 3, "disagree": 0}, "mean_difference": -0.0133, "mean_absolute_difference_as_percent_of_the_mean_size": 4.7, "mean_absolute_difference_in_changes_between_members_as_percent_of_their_mean_size": 11.1}, "HSE06 against r²SCAN+rVV10": {"on_each_member's_sign": {"agree": 3, "disagree": 0}, "on_each_pair's_order": {"agree": 3, "disagree": 0}, "mean_difference": 0.00333, "mean_absolute_difference_as_percent_of_the_mean_size": 1.2, "mean_absolute_difference_in_changes_between_members_as_percent_of_their_mean_size": 3.7}}}]}